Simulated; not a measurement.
{"material": "Cmc2₁ WP₂(010) on I-42d MgSiAs₂(100)", "family": "metals on semiconductors and insulators", "design": {"substrate": "MgSiAs2", "film": "WP2", "fit": 1}, "method": "One abrupt interface between two stoichiometric slabs in vacuum, at 0 K, with the film strained to the substrate. Indices are on the axes of each space group's standard setting. Each crystal was relaxed beforehand in r²SCAN+rVV10 in VASP. The learned potential PET-MAD ranked its faces and endings, and with D3 chose the arrangement, and but for magnetic metals and some other magnets set the film's thinning and inner displacements and each slab's far face, which DFT holds as they are. r²SCAN+rVV10 in our DFT code (PAW, 480 eV, dipole correction) relaxed up to 6 Å on each side of the interface, and the same atoms of each slab alone, for up to three pairs of endings. The values are those of the pair with the highest work of separation less the cost of its two cuts, which is the potential's less what the bare slabs gain in DFT. Band edges are those of the unstrained bulk crystals in HSE06, plus any spin–orbit shift from r²SCAN in VASP, lined up by the atoms' potentials in each slab's middle, and followed to the interface along any field there.", "check_against_measurements": {"summary": "The barriers were compared with published measurements on 249 pairs, whatever face was measured and with a pair's two barriers related by its measured gap, and were 0.45 eV off for electrons and 0.53 for holes (root mean square), with the largest misses on wide gaps. Their differences between two substrates under one metal beat predicting none, though for electrons only narrowly without the gaps of over 5 eV, but those between two metals on one substrate didn't: they were 0.44 eV off against 0.38, though 70% of those measured at 0.2 eV or more had the right sign. The works were compared with those of 62 pairs, mostly from liquid drops on ceramics or glass and then raised by 28% (the median by which the solid metals' calculated surface energies exceed their liquids' measured surface tensions), and were 0.76 J/m² too high on average, most of all on nitrides, SiC and diamond, and their differences were worse than predicting none (1.04 against 0.54 J/m²). The dipole is unchecked. Where two metals' barriers were calculated to differ by 0.65 eV or more, the measured difference was typically a third of that, so a ranking of metals is the calculation's, and may not hold in real contacts. The 25 electron barriers that were calculated at 0.6 eV or less, with 1.5 eV or more for holes, were 0.5 eV too low on average. About a fifth of the library was added after this comparison: most of its magnets, ordered alloys and semimetals, every crystal of over 24 atoms, and those with Pr, Nd or a noble gas. Eleven electron barriers with those metals, seven of them Cr's, were then 0.77 eV off, or 0.43 without Cr on BN, which was 2.2 eV too low. Three more were stopped unfinished.", "properties": {"electron barrier": {"bar": "missed, with an error in a change of substrate of 0.63 eV, against a bar of 0.40 and 1.31 for predicting no change", "least_change_taken_as_resolved": "0.65 eV"}, "hole barrier": {"bar": "missed, with an error in a change of substrate of 0.80 eV, against a bar of 0.40 and 1.71 for predicting no change", "least_change_taken_as_resolved": "0.8 eV"}}, "failed": {"a barrier's change between two metals on one substrate": "an error of 0.44 eV, against a bar of 0.40 and 0.38 for predicting no change", "work of separation": "an error in a change of 1.04 J/m², against a bar of 0.45 and 0.54 for predicting no change"}}, "warnings": ["Nothing tests how far the two crystals would react in time, or whether this interface could be grown. Other faces, endings or oxygen contents can give very different values."], "caution": "Some of these results are doubtful; see the notes after them.", "substrate": {"formula": "MgSiAs2", "space_group": "I-42d", "lattice_lengths_A": [5.901, 5.901, 10.67], "face": "(100)", "cells_in_the_ending": 1, "outer_planes_before_relaxing": "As₂, Mg₂Si₂ at 1.5 Å, As₃ at 2.9 Å (the cut goes through a plane of As₄, and leaves it partly filled, with As₂)", "on_the_relaxed_bare_face": "each element's outermost atom lies at a depth of 0.0 Å for As, 1.6 Å for Si and 1.7 Å for Mg", "hse06_gap_eV": 1.76, "r2scan_rvv10_gap_without_spin_orbit_coupling_eV": 1.47, "spin_orbit_coupling_included": true, "bare_ionisation_energy_eV": 5.53, "bare_electron_affinity_eV": 3.77}, "film": {"formula": "WP2", "space_group": "Cmc2_1", "lattice_lengths_A": [3.172, 11.144, 4.972], "face": "(010)", "cells_in_the_ending": 1, "outer_planes_before_relaxing": "P, WP at 1.3 Å", "on_the_relaxed_bare_face": "each element's outermost atom lies at a depth of 0.0 Å for P and 1.3 Å for W", "note": "The lattice lengths are the unstrained crystal's, and the bare levels the strained film's.", "bare_work_function_eV": 4.99}, "fit": "4 cells of WP₂(010) on 1 of MgSiAs₂(100), with [10-1] along [010], in 63.0 Å² and 136 atoms; the film is strained by +4.3% and −4.3% in the plane and +0.2% along its normal", "values": {"electron_barrier_eV": 0.98, "hole_barrier_eV": 0.78, "work_of_separation_J_per_m2": 1.34, "shortest_distance_across_A": 2.39, "interface_dipole_eV": 0.24}, "standard_errors": {}, "definitions": {"electron_barrier_eV": "The substrate's conduction edge less the Fermi level.", "hole_barrier_eV": "The Fermi level less the substrate's valence edge.", "work_of_separation_J_per_m2": "The energy to part the interface into two relaxed slabs, with the film still strained.", "shortest_distance_across_A": "The shortest distance between an atom of the substrate and one of the film.", "interface_dipole_eV": "How far joining raises the film's levels against the substrate's, from where a common vacuum level puts them."}, "search": ["the learned potential PET-MAD, with D3's dispersion, relaxed 64 placings of 2 pairs of endings, and has a work of separation of 1.48 J/m² for this one", "MgSiAs₂ ends, before relaxing and in one cell of its face, in As₂, Mg₂Si₂ at 1.5 Å, As₃ at 2.9 Å (the cut goes through a plane of As₄, and leaves it partly filled, with As₂)", "WP₂ ends, before relaxing and in one cell of its face, in P, WP at 1.3 Å"], "other_endings": ["in the same DFT with MgSiAs₂ ending in MgSi, As₃ at 1.4 Å, As at 1.7 Å, Mg₂Si₂ at 3.0 Å (the cut goes through a plane of Mg₂Si₂, and leaves it partly filled, with MgSi), which ranks 0.27 J/m² behind: electron barrier 0.87 eV, hole barrier 0.88 eV, dipole +0.56 eV and work of separation 1.15 J/m², with a bare ionisation energy of 5.32 eV for MgSiAs₂ and P–Si nearest across (its joined cell's furthest atom, of Mg, moved 1.68 Å; less sure, for a rearranged joined cell and a rearranged bare slab)"], "bonding": "shortest distance across 2.39 Å (P–Si, the film's atom first); contacts within 1.17 times their covalent radii and 0.7 Å of both atoms' shortest: P–Si 4.8 per nm² at 2.39–2.55 Å, P–Mg 3.2 per nm² at 2.60–2.69 Å, W–As 3.2 per nm² at 2.62–2.65 Å, W–Mg 3.2 per nm² at 3.18–3.31 Å", "structure": {"cell_A": [[5.901, 0.0, 0.0], [0.0, 10.67, 0.0], [0.0, 0.0, 53.76]], "symbols": "As As Mg Mg Si Si As As As As Mg Mg Si Si As As As As Mg Mg Si Si As As As As Mg Mg Si Si As As As As Mg Mg Si Si As As As As Mg Mg Si Si As As As As Mg Mg Si Si As As As As Mg Mg Si Si As As P W P P W P P W P P W P P W P P W P P W P P W P P W P P W P P W P P W P P W P P W P P W P P W P P W P P W P P W P P W P P W P P W P P W P P W P", "substrate_atoms": 64, "positions_from_the_learned_potential_A": [[1.78, 7.58, 6.94], [3.78, 9.16, 7.19], [2.56, 5.86, 8.7], [0.6, 1.8, 8.88], [2.55, 0.05, 8.56], [5.88, 8.21, 8.51], [1.26, 9.43, 10.07], [4.12, 1.33, 9.85], [4.72, 6.59, 9.85], [1.46, 3.97, 10.14], [5.72, 0.16, 11.59], [3.0, 7.98, 11.43], [5.89, 5.32, 11.44], [2.98, 2.68, 11.42], [4.43, 4.0, 12.72], [1.26, 6.67, 12.93], [1.69, 1.33, 12.93], [4.43, 9.34, 13.14], [2.95, 5.33, 14.4], [0.0, 2.67, 14.4], [2.95, 0.0, 14.4], [0.0, 8.0, 14.4], [1.48, 9.34, 15.67], [4.21, 1.33, 15.88], [4.64, 6.67, 15.88], [1.48, 4.0, 16.09], [0.0, 0.0, 17.35], [2.95, 8.0, 17.35], [0.0, 5.33, 17.35], [2.95, 2.67, 17.35], [4.43, 4.0, 18.62], [1.26, 6.67, 18.83], [1.69, 1.33, 18.83], [4.43, 9.34, 19.04], [2.95, 5.33, 20.3], [0.0, 2.67, 20.3], [2.95, 0.0, 20.3], [0.0, 8.0, 20.3], [1.48, 9.34, 21.57], [4.21, 1.33, 21.78], [4.64, 6.67, 21.78], [1.48, 4.0, 21.99], [0.0, 0.0, 23.25], [2.95, 8.0, 23.25], [0.0, 5.33, 23.25], [2.95, 2.67, 23.25], [4.43, 4.0, 24.52], [1.26, 6.67, 24.73], [1.69, 1.33, 24.73], [4.46, 9.32, 24.95], [3.16, 5.59, 26.1], [0.06, 2.73, 26.27], [2.95, 10.65, 26.19], [0.07, 8.02, 26.22], [1.62, 9.19, 27.56], [4.12, 1.34, 27.62], [4.68, 6.85, 27.81], [1.82, 4.19, 27.71], [5.46, 10.16, 28.84], [2.95, 7.85, 29.63], [0.25, 5.4, 28.93], [2.81, 2.62, 29.29], [5.09, 3.55, 30.0], [0.72, 1.57, 29.94], [1.15, 10.35, 46.82], [5.1, 0.31, 45.45], [4.13, 8.64, 45.47], [0.46, 9.97, 43.7], [2.88, 9.64, 43.51], [4.96, 9.09, 42.32], [2.04, 9.08, 41.18], [5.84, 9.66, 40.02], [4.88, 7.32, 39.75], [1.2, 8.66, 38.17], [2.16, 0.33, 37.9], [5.73, 7.76, 36.74], [1.29, 10.4, 35.62], [5.12, 0.3, 34.43], [4.16, 8.63, 34.18], [0.46, 9.96, 32.49], [2.87, 9.64, 32.42], [4.83, 9.05, 31.08], [2.62, 7.68, 46.82], [0.67, 8.31, 45.45], [5.6, 5.97, 45.47], [1.94, 7.3, 43.7], [4.36, 6.97, 43.51], [0.53, 6.42, 42.32], [3.51, 6.42, 41.18], [1.42, 6.99, 40.02], [0.46, 4.66, 39.75], [2.67, 5.99, 38.17], [3.63, 8.33, 37.9], [1.3, 5.09, 36.74], [2.76, 7.77, 35.59], [0.69, 8.3, 34.37], [5.62, 5.99, 34.19], [1.96, 7.32, 32.41], [4.36, 6.99, 32.38], [0.4, 6.3, 31.1], [4.1, 5.01, 46.82], [2.15, 5.65, 45.45], [1.18, 3.3, 45.47], [3.41, 4.63, 43.7], [5.83, 4.31, 43.51], [2.01, 3.75, 42.32], [4.99, 3.75, 41.18], [2.89, 4.33, 40.02], [1.93, 1.99, 39.75], [4.15, 3.33, 38.17], [5.11, 5.66, 37.9], [2.78, 2.42, 36.74], [4.23, 5.12, 35.61], [2.14, 5.67, 34.41], [1.19, 3.32, 34.25], [3.42, 4.69, 32.55], [5.82, 4.29, 32.41], [2.0, 3.68, 31.27], [5.57, 2.35, 46.82], [3.62, 2.98, 45.45], [2.65, 0.64, 45.47], [4.89, 1.97, 43.7], [1.41, 1.64, 43.51], [3.48, 1.09, 42.32], [0.56, 1.08, 41.18], [4.37, 1.66, 40.02], [3.41, 9.99, 39.75], [5.62, 0.66, 38.17], [0.68, 3.0, 37.9], [4.25, 10.43, 36.74], [5.69, 2.44, 35.64], [3.62, 2.99, 34.45], [2.69, 0.6, 34.23], [4.84, 1.94, 32.6], [1.37, 1.64, 32.48], [3.38, 1.05, 31.18]], "relaxed_positions_A": [[1.78, 7.58, 6.94], [3.78, 9.16, 7.19], [2.56, 5.86, 8.7], [0.6, 1.8, 8.88], [2.55, 0.05, 8.56], [5.88, 8.21, 8.51], [1.26, 9.43, 10.07], [4.12, 1.33, 9.85], [4.72, 6.59, 9.85], [1.46, 3.97, 10.14], [5.72, 0.16, 11.59], [3.0, 7.98, 11.43], [5.89, 5.32, 11.44], [2.98, 2.68, 11.42], [4.43, 4.0, 12.72], [1.26, 6.67, 12.93], [1.69, 1.33, 12.93], [4.43, 9.34, 13.14], [2.95, 5.33, 14.4], [0.0, 2.67, 14.4], [2.95, 0.0, 14.4], [0.0, 8.0, 14.4], [1.48, 9.34, 15.67], [4.21, 1.33, 15.88], [4.64, 6.67, 15.88], [1.48, 4.0, 16.09], [0.0, 0.0, 17.35], [2.95, 8.0, 17.35], [0.0, 5.33, 17.35], [2.95, 2.67, 17.35], [4.43, 4.0, 18.62], [1.26, 6.67, 18.83], [1.69, 1.33, 18.83], [4.43, 9.34, 19.04], [2.95, 5.33, 20.3], [0.0, 2.67, 20.3], [2.95, 0.0, 20.3], [0.0, 8.0, 20.3], [1.48, 9.34, 21.57], [4.21, 1.33, 21.78], [4.64, 6.67, 21.78], [1.48, 4.0, 21.99], [0.0, 0.0, 23.25], [2.95, 8.0, 23.25], [0.0, 5.33, 23.25], [2.95, 2.67, 23.25], [4.43, 4.0, 24.52], [1.26, 6.67, 24.73], [1.69, 1.33, 24.73], [4.46, 9.32, 24.95], [3.17, 5.6, 26.1], [0.06, 2.72, 26.27], [2.96, 10.66, 26.19], [0.08, 8.04, 26.22], [1.63, 9.2, 27.54], [4.13, 1.34, 27.63], [4.71, 6.85, 27.81], [1.84, 4.17, 27.71], [5.49, 10.15, 28.85], [3.01, 7.89, 29.64], [0.28, 5.41, 28.93], [2.81, 2.62, 29.3], [5.08, 3.58, 30.0], [0.7, 1.56, 29.98], [1.15, 10.36, 46.85], [5.1, 0.32, 45.47], [4.13, 8.65, 45.49], [0.46, 9.98, 43.72], [2.89, 9.65, 43.54], [4.96, 9.1, 42.34], [2.04, 9.09, 41.21], [5.84, 9.67, 40.04], [4.88, 7.33, 39.78], [1.2, 8.67, 38.2], [2.16, 0.34, 37.93], [5.73, 7.77, 36.77], [1.29, 10.42, 35.65], [5.1, 0.31, 34.46], [4.16, 8.64, 34.2], [0.45, 9.96, 32.55], [2.88, 9.65, 32.43], [4.9, 9.08, 31.14], [2.62, 7.69, 46.85], [0.67, 8.32, 45.47], [5.6, 5.98, 45.49], [1.94, 7.31, 43.72], [4.36, 6.98, 43.54], [0.53, 6.43, 42.34], [3.51, 6.42, 41.21], [1.42, 7.0, 40.04], [0.46, 4.67, 39.78], [2.67, 6.0, 38.2], [3.63, 8.34, 37.93], [1.3, 5.1, 36.77], [2.77, 7.77, 35.62], [0.68, 8.31, 34.39], [5.6, 6.0, 34.18], [1.91, 7.32, 32.41], [4.31, 7.01, 32.39], [0.38, 6.3, 31.15], [4.1, 5.02, 46.85], [2.15, 5.65, 45.47], [1.18, 3.31, 45.49], [3.41, 4.64, 43.72], [5.84, 4.31, 43.54], [2.01, 3.76, 42.34], [4.99, 3.76, 41.21], [2.89, 4.33, 40.04], [1.93, 2.0, 39.78], [4.15, 3.34, 38.2], [5.11, 5.67, 37.93], [2.78, 2.43, 36.77], [4.23, 5.13, 35.63], [2.12, 5.67, 34.44], [1.17, 3.33, 34.27], [3.39, 4.68, 32.62], [5.8, 4.29, 32.45], [2.01, 3.68, 31.32], [5.57, 2.35, 46.85], [3.62, 2.99, 45.47], [2.65, 0.65, 45.49], [4.89, 1.97, 43.72], [1.41, 1.65, 43.54], [3.48, 1.09, 42.34], [0.56, 1.09, 41.21], [4.37, 1.67, 40.04], [3.41, 10.0, 39.78], [5.63, 0.67, 38.2], [0.68, 3.01, 37.93], [4.25, 10.43, 36.77], [5.69, 2.43, 35.66], [3.6, 2.99, 34.48], [2.69, 0.6, 34.25], [4.83, 1.95, 32.64], [1.36, 1.64, 32.52], [3.37, 1.08, 31.24]], "largest_force_eV_per_A": 0.025}, "notes_on_the_results": {"known_limit": "Against measurements of liquid metals on crystals with a gap, this method's works of separation did worse than predicting no change. They are those of ideal, clean faces, and can be many times the measured ones, above all on diamond, SiC and nitrides. Our DFT code often warns that a k-mesh, which is shifted off Γ, lacks the crystal's symmetry. For 107 bulk crystals with that warning, the HSE06 gaps were within 0.1 eV of VASP's. Its effect on the slabs is untested. ", "warnings": ["MgSiAs₂'s bare levels, and so the dipole, are those of its partly filled plane, and may be far from a real surface's. So may the line-up, where the crystals hardly bond.", "The joined cell has rearranged, moving an atom of As in MgSiAs₂ by 1.2 Å, and another search could end elsewhere."]}, "run_times": ["structure search with the learned potential PET-MAD and D3 (136 atoms): 274 s on 16 vCPUs (AMD EPYC).", "r²SCAN+rVV10 potentials and edges of a bulk crystal in our DFT code (8 atoms): 14 s on 16 vCPUs (Intel Xeon).", "HSE06 band edges of a bulk crystal in our DFT code (8 atoms): 16 s on 16 vCPUs (AMD EPYC).", "r²SCAN+rVV10 relaxation of a slab in our DFT code, 5 runs (64 to 136 atoms): 75 to 1,133 s each on 16 vCPUs (AMD EPYC).", "r²SCAN+rVV10 single point of a slab in our DFT code, 5 runs (64 to 136 atoms): 51 to 457 s each on 16 vCPUs (AMD EPYC)."]}